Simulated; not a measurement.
{"film": "amorphous In–Ga–Zn oxide (In:Ga:Zn = 4:2:3)", "defect": "an oxygen vacancy", "series": "Oxygen vacancies in amorphous In–Ga–Zn oxide (In:Ga:Zn = 4:2:3), from site to site", "method": "Plane-wave PAW DFT in our DFT code, at the one k-point (¼, ¼, ¼) and at the film's own fixed lattice. r²SCAN found the structures, with the middle of a smooth cutoff at 330 eV in the searches and then at 540 eV. HSE06, DD-PBE0 and HISS are single points at those structures, at 510 eV. DD-PBE0 has 1/ε∞ = 0.267 of exact exchange, by the film's calculated ε∞, and HISS is a double range-separated hybrid. An even number of electrons was relaxed without spin, and then tested for a lower magnetic state in r²SCAN, but in the hybrids only at saddles with a narrow gap. \"HSE06, relaxed\" is no single point, but has each structure converged again in HSE06. At each charge DFT relaxed starting structures about the site, and for a full shell that stayed there a learned potential proposed more. The lowest form at the site was taken, which needn't be the lowest in the cell. Where hops were searched, it then settled, step by step, into any lower minimum that it reaches with its electrons kept, either over less than 0.2 eV or, if that minimum is no hop away, by a way no higher than its lowest hop. Values are for the settled form unless they say otherwise. A vacancy lies at that O site of the perfect film which is left over when all O are matched to those by the least movement, so it can move while trapped electrons stay on some of the same metals. An ionised one often settles at another site, and its main level then includes that move. Annealing, which wasn't done, would let an ionised one find lower sites and the glass close up further about it, and so raise its levels. A hop moves an O or H by over 1.5 Å to another site, or changes what an H is bonded to. It keeps any trapped electrons at every minimum and saddle on its way, and in r²SCAN has a barrier back of at least 0.15 eV. Its barrier is r²SCAN's highest saddle over the start, with no zero-point energy or correction for images. Where it has several, those within 0.1 eV of that one were tested too, and some lower ones, as where its prefactor is large. Its rate adds the waiting time over any of them that lengthens the wait by a quarter or more in some method. An untested one may still be the slowest. A rate is along that one way, and counts no time in any minimum but the start. A hop's end may fall further. A single hop may be undone, so these aren't the activation energies of diffusion. Climbing-image nudged elastic bands (NEBs) ran towards the likeliest neighbouring minima. A saddle was sought at each hump, and any that converged was relaxed down both sides, until saddles, or NEBs with no hump, joined the two ends, or a few rounds had run. The lowest hops found are given, with each sort of end in turn. Rates are from harmonic transition-state theory with quantum modes and no thermal expansion, times Skodje and Truhlar's tunnelling factor for a parabolic barrier. A prefactor is one saddle's rate divided by exp(−barrier/kT), so it includes the zero-point energy, which the barrier leaves out. Every method's rate has r²SCAN's prefactor, in which any other mode within 15 cm⁻¹ of zero counts as 15. The modes are the whole cell's, at the lower cutoff. Structures and charges are r²SCAN's. In, Ga and Zn count as bonded to O within 2.65, 2.35 and 2.5 Å, and to H within 2.45, 2.2 and 2.25. A bond to O is broken or made if it passes that by 0.15 Å on both sides. Coordinates are in Å from the O, the vacant site, the H or the middle of two H.", "film's_making": "The film is modelled by 6 cubic, periodic and stoichiometric cells of 168 atoms, with no surface and no hydrogen of their own. A learned potential cooled each from a melt, at 10 K/ps from 1,900 to 700 K, at no pressure. 2 more of this film's cells were dropped for beginning to crystallise. r²SCAN relaxed the cells to zero pressure, though a cube keeps a shear stress of about 1 GPa, and aged them: it put a vacancy (neutral, and +2) or a proton at each O, or a hydride beside each metal atom, relaxed, undid that and relaxed again, and kept any form that was over 0.04 eV lower with no O–O or metal–metal bond. A wider search can still find lower ones. A sputtered or ALD film isn't made so, and its structure may differ.", "known_errors": "At 34 sites r²SCAN's search was repeated with twice the effort and another seed. Of their 50 lowest barriers, 37 stayed within 0.05 eV. The rest moved by a median of 24%, and three several-fold, mostly as the defect began in another form. At the full cutoff and with opposite finite differences, 12 hops' r²SCAN prefactors moved by 0.08 of a decade (root mean square; 20%), but the harmonic approximation itself wasn't tested. Converged again in cells eight times as large, in r²SCAN at the lower cutoff, 61 barriers moved by 0.10 eV (root mean square; 12% of their mean), and most where the defect rearranges the film widely. Nine more had saddles whose filled level lay over r²SCAN's conduction edge or within 0.3 eV of it, and at least four of those ionised. Even with their electrons kept at the defect, the nine fell by 25% on average (17% in HSE06 at those structures), and two by over 75%. At the same structures, 31 r²SCAN barriers differed in VASP by 0.05 eV (root mean square; 6%). Against the RPA at the same structures, 36 barriers of defects with H were on average 12% lower in r²SCAN, and 7 to 8% in HSE06 and DD-PBE0, while HISS's scattered by 12%. For 24 of bare vacancies, the root mean square difference was 5% in HSE06 and DD-PBE0, 10% in r²SCAN and 14% in HISS. ", "lab_check": "We found no measured barrier or rate that is known to be this defect's, so these values are unchecked. Models of films' anneals and transistors' drift that were built on like calculations have missed their tests against measurements.", "cell": {"atoms": "In32 Ga16 Zn24 O96", "side_Å": 13.03, "film's_density_g/cm³": 6.04}, "site": "cell 6, site 86 (InGaZn), an O that was chosen at random, apart from its cell's others", "charges": [{"charge": "+2", "start": {"vacant_O_site_in_the_perfect_film,_which_isn't_the_chosen_one": {"its_metals_(and_how_many_O_each_has)": "Ga at 1.87 Å (4 O), Zn at 2.07 Å (5 O), In at 2.12 Å (6 O), In at 2.30 Å (6 O)", "Bader_charge_e": -1.31, "electron's_potential_energy_over_the_mean_at_O_eV": -0.24}}, "search": "21 relaxations at neighbouring places, 80 NEBs and 81 saddles", "hops": [{"hop": "the vacancy moves", "saddles_on_the_way": 1, "film's_change": {"furthest_move": "O by 2.24 Å", "move_over_0.5_Å": "3 O, 1 Ga and 1 Zn", "bonds_broken": "1 In–O, 1 Ga–O and 3 Zn–O", "bonds_made": "1 Ga–O and 3 Zn–O"}, "saddle": {"its_unstable_mode_moves_most": "O", "moving_O's_metals": "In at 2.03 Å (5 O), In at 2.05 Å (5 O), Zn at 2.37 Å (5 O)", "atoms_within_3.5_Å_of_the_moving_O_xyz": "O 0.00 0.00 0.00; In -1.05 -0.90 -1.48; In 1.85 0.80 0.35; Zn -0.83 1.95 1.05; O 0.61 1.20 2.17; O -2.12 -1.86 0.37; In -0.39 -2.53 1.36; O 0.13 -0.58 -3.12; O -2.85 0.28 -1.50; O 2.88 0.21 -1.48; O 2.96 -0.83 1.13; O -1.42 2.91 -0.65; O -2.54 1.36 1.68; Zn -0.46 0.04 3.40; In -3.35 -0.29 0.81", "imaginary_wavenumber_cm⁻¹": 124}, "end": {"metals_about_the_emptied_site": "In4"}, "end_over_the_start_eV": {"r²SCAN": -0.38, "HSE06": -0.47, "DD-PBE0": -0.47, "HISS": -0.52, "HSE06, relaxed": -0.47}, "barrier_eV": {"r²SCAN": 0.45, "HSE06": 0.41, "DD-PBE0": 0.42, "HISS": 0.43, "HSE06, relaxed": 0.41}, "barrier's_range_across_methods": {"eV": 0.04, "percent_of_their_mean": 8}, "zero-point_change_eV": -0.01, "rates": {"100 °C": {"prefactor_THz": 6.0, "log10_of_the_rate_per_second": {"r²SCAN": 6.7, "HSE06": 7.2, "DD-PBE0": 7.1, "HISS": 7.0, "HSE06, relaxed": 7.2}, "range_in_decades": 0.5}, "250 °C": {"prefactor_THz": 6.2, "log10_of_the_rate_per_second": {"r²SCAN": 8.5, "HSE06": 8.8, "DD-PBE0": 8.8, "HISS": 8.7, "HSE06, relaxed": 8.8}, "range_in_decades": 0.3}, "400 °C": {"prefactor_THz": 6.3, "log10_of_the_rate_per_second": {"r²SCAN": 9.4, "HSE06": 9.7, "DD-PBE0": 9.7, "HISS": 9.6, "HSE06, relaxed": 9.7}, "range_in_decades": 0.3}}}, {"hop": "the vacancy moves", "saddles_on_the_way": 4, "at_the_highest": "a rearrangement on the way", "film's_change": {"furthest_move": "O by 3.44 Å", "move_over_0.5_Å": "15 O, 2 Ga, 2 Zn and 1 In", "bonds_broken": "4 In–O, 4 Ga–O and 4 Zn–O", "bonds_made": "5 In–O, 2 Ga–O and 4 Zn–O"}, "saddle": {"its_unstable_mode_moves_most": "O", "moving_O's_metals": "Ga at 1.75 Å (4 O), Zn at 1.98 Å (4 O), In at 2.04 Å (6 O)", "atoms_within_3.5_Å_of_the_moving_O_xyz": "O 0.00 0.00 0.00; Ga -0.58 0.57 -1.56; Zn -1.05 0.45 1.61; In 1.55 -1.00 0.87; O -2.03 1.44 -0.71; O 0.30 -0.66 2.62; O -0.19 -1.44 -2.38; O 0.49 -2.91 0.32; In -1.20 -2.58 -0.91; O -0.50 2.37 1.85; O 2.51 0.92 1.54; O 2.61 -1.56 -1.00; O -2.76 -0.31 2.03; O -0.50 1.12 -3.24"}, "end": {"metals_about_the_emptied_site": "InGaZn"}, "end_over_the_start_eV": {"r²SCAN": 0.59, "HSE06": 0.57, "DD-PBE0": 0.56, "HISS": 0.5, "HSE06, relaxed": 0.57}, "barrier_eV": {"r²SCAN": 0.78, "HSE06": 0.87, "DD-PBE0": 0.88, "HISS": 0.95, "HSE06, relaxed": 0.86}, "barrier's_range_across_methods": {"eV": 0.17, "percent_of_their_mean": 19}, "notes": ["It has no rates, as the start or the saddle has another imaginary mode, or the saddle none."]}, {"hop": "the vacancy moves", "saddles_on_the_way": 1, "film's_change": {"furthest_move": "O by 2.71 Å", "move_over_0.5_Å": "5 O, 1 Zn, 1 Ga and 2 In", "bonds_broken": "4 In–O, 2 Ga–O and 4 Zn–O", "bonds_made": "4 In–O, 2 Ga–O and 4 Zn–O"}, "saddle": {"its_unstable_mode_moves_most": "O", "moving_O's_metals": "Zn at 1.89 Å (5 O), In at 2.02 Å (5 O), Zn at 2.48 Å (5 O)", "atoms_within_3.5_Å_of_the_moving_O_xyz": "O 0.00 0.00 0.00; Zn -0.88 1.64 0.33; In 1.85 -0.08 -0.79; Zn -0.33 -0.40 2.43; O 1.06 -2.10 -1.28; O 0.30 1.52 2.34; O -2.69 0.97 0.60; In -0.80 -1.62 -2.33; In -0.10 -3.11 0.30; O -1.89 -2.45 -0.61; In -3.14 -0.89 -0.16; O -1.46 2.45 -1.62; O 2.77 1.85 0.10; O -0.95 -2.32 2.21; In 2.31 1.26 2.29", "imaginary_wavenumber_cm⁻¹": 114}, "end": {"metals_about_the_emptied_site": "In2Zn"}, "end_over_the_start_eV": {"r²SCAN": -1.09, "HSE06": -1.06, "DD-PBE0": -1.06, "HISS": -1.06, "HSE06, relaxed": -1.08}, "barrier_eV": {"r²SCAN": 0.87, "HSE06": 1.01, "DD-PBE0": 1.03, "HISS": 1.2, "HSE06, relaxed": 1.01}, "barrier's_range_across_methods": {"eV": 0.34, "percent_of_their_mean": 33}, "zero-point_change_eV": -0.04, "rates": {"100 °C": {"prefactor_THz": 37.0, "log10_of_the_rate_per_second": {"r²SCAN": 1.9, "HSE06": -0.1, "DD-PBE0": -0.3, "HISS": -2.6, "HSE06, relaxed": -0.1}, "range_in_decades": 4.5}, "250 °C": {"prefactor_THz": 33.0, "log10_of_the_rate_per_second": {"r²SCAN": 5.2, "HSE06": 3.8, "DD-PBE0": 3.6, "HISS": 2.0, "HSE06, relaxed": 3.8}, "range_in_decades": 3.2}, "400 °C": {"prefactor_THz": 31.0, "log10_of_the_rate_per_second": {"r²SCAN": 7.0, "HSE06": 5.9, "DD-PBE0": 5.8, "HISS": 4.5, "HSE06, relaxed": 5.9}, "range_in_decades": 2.5}}}]}, {"charge": "0", "start": {"vacant_O_site_in_the_perfect_film": {"its_metals_(and_how_many_O_each_has)": "Ga at 1.83 Å (4 O), Zn at 2.03 Å (5 O), In at 2.18 Å (6 O)", "Bader_charge_e": -1.29, "electron's_potential_energy_over_the_mean_at_O_eV": 0.31}, "trapped_electrons": {"of_the_highest_filled_level": "Ga with 3 O has 30% (and gains 0.88 e), Zn with 4 O has 13% (and gains 0.22 e)", "closest_of_those_metals": "Ga–Zn at 2.60 Å, against 2.92 in the perfect film"}}, "search": "14 relaxations at neighbouring places, 18 NEBs and 16 saddles", "ionising": "It can give electrons to the conduction band. In r²SCAN the lowest such way found has its top 0.34 eV over the start. That is only an upper bound, and has no rate, since the band lies well over its true edge at this k-point. That way is lower than any hop that was found at this charge, so in r²SCAN it would probably ionise first.", "hops": [{"hop": "the vacancy moves", "saddles_on_the_way": 3, "film's_change": {"furthest_move": "O by 3.35 Å", "move_over_0.5_Å": "5 O, 2 Zn, 2 In and 1 Ga", "bonds_broken": "3 In–O, 2 Ga–O and 6 Zn–O", "bonds_made": "4 In–O and 5 Zn–O"}, "saddle": {"its_unstable_mode_moves_most": "O", "moving_O's_metals": "Ga at 1.74 Å (3 O), Zn at 2.01 Å (4 O)", "atoms_within_3.5_Å_of_the_moving_O_xyz": "O 0.00 0.00 0.00; Ga -1.11 -0.78 1.08; Zn -0.36 1.97 -0.15; In -0.78 -1.86 -1.73; O 0.76 1.91 -1.76; O -2.21 2.14 -0.58; O -0.90 -2.25 2.11; O -2.72 -0.26 1.76; O 3.25 -0.67 0.68", "imaginary_wavenumber_cm⁻¹": 214}, "end": {"trapped_electrons": {"in_a_bond_whose_level_is_mixed_with_r²SCAN's_highest_valence_state,_or_lies_under_it": "In with 3 O (and gains 0.67 e), Ga with 3 O (and gains 0.55 e)", "closest_of_those_metals": "In–Ga at 2.74 Å, against 3.62 in the perfect film"}, "metals_about_the_emptied_site": "InGaZn"}, "end_over_the_start_eV": {"r²SCAN": -0.81, "HSE06": -0.81, "DD-PBE0": -0.82, "HISS": -0.89, "HSE06, relaxed": -0.78}, "barrier_eV": {"r²SCAN": 1.63, "HSE06": 1.85, "DD-PBE0": 1.98, "HISS": 2.26, "HSE06, relaxed": 1.89}, "barrier's_range_across_methods": {"eV": 0.63, "percent_of_their_mean": 33}, "zero-point_change_eV": -0.06, "rates": {"100 °C": {"prefactor_THz": 2200.0, "log10_of_the_rate_per_second": {"DD-PBE0": -11.3}}, "250 °C": {"prefactor_THz": 2000.0, "log10_of_the_rate_per_second": {"DD-PBE0": -3.7}}, "400 °C": {"prefactor_THz": 2000.0, "log10_of_the_rate_per_second": {"DD-PBE0": 0.5}}}, "notes": ["At the saddle, in r²SCAN, HSE06, HISS and relaxed HSE06, the highest filled level lies over the conduction edge or within 0.3 eV of it, so in a larger cell the band may take its electrons.", "Its prefactor is unusually large, as the modes are much softer at the saddle. The harmonic rate may be too high, or another of its saddles may limit it."]}]}], "note_on_the_runs": "A run of rough relaxations has up to four, with the time of all and the steps of the longest.", "run_times": ["rough r²SCAN relaxations of a search, in our DFT code, 11 runs (167 atoms): 99 to 639 s each on 8 vCPUs (AMD EPYC).", "rough r²SCAN bands, with their saddles and descents, in our DFT code, 98 runs (167 atoms): 103 to 2,156 s each on 8 vCPUs (AMD EPYC, AMD EPYC 9755, Intel Xeon).", "r²SCAN saddle search and single point, in our DFT code, 5 runs (167 atoms): 226 to 662 s each on 8 vCPUs (AMD EPYC, Intel Xeon).", "single points in HSE06, DD-PBE0, HISS, with the search for lower states, in our DFT code, 3 runs (167 atoms): 39 to 52 s each on one H100.", "HSE06 saddle search and single point, in our DFT code (167 atoms): 30 s on one H100.", "r²SCAN relaxation and single point, in our DFT code, 4 runs (167 atoms): 175 to 296 s each on 8 vCPUs (AMD EPYC, Intel Xeon).", "HSE06 relaxation and single point, in our DFT code (167 atoms): 25 s on one H100.", "the whole cell's rough r²SCAN force constants, by finite differences, in our DFT code, 2 runs (167 atoms): 196 to 252 s each on one H100.", "HSE06 saddle search and single point, in our DFT code, 3 runs (167 atoms): 36 to 40 s each on one H200.", "single points in HSE06, DD-PBE0, HISS, with the search for lower states, in our DFT code, 5 runs (167 atoms): 40 to 116 s each on one H200.", "HSE06 relaxation and single point, in our DFT code, 3 runs (167 atoms): 24 to 33 s each on one H200.", "the whole cell's rough r²SCAN force constants, by finite differences, in our DFT code, 4 runs (167 atoms): 160 to 194 s each on one H200."]}